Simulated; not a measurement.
{"formula": "Y4Ti3O12", "space_group": "P-1", "property": "elastic stiffness", "method": {"name": "r²SCAN, from the stresses under strains of about 1% with the atoms relaxed, at 0 K", "program": "dft", "known_error": "In our tests of r²SCAN on semiconductors and insulators without moments, the bulk modulus was typically 6% from the measured one (167 crystals), and the shear modulus 4%, mostly too high (57)."}, "notes": ["The constants are the independent ones, in Voigt's notation, with x along a and y in the plane of a and b.", "The first three moduli are a polycrystal's, as Hill's means of Reuss's and Voigt's bounds, and they give the sound speeds and the Debye temperature. The hydrostatic bulk modulus is a single crystal's, in the limit of zero pressure. The minimum conductivity is Cahill's estimate of what vibrations alone would carry in the same solid fully disordered, at high temperature, and isn't the crystal's.", "An elastically stable crystal can still have unstable vibrations.", "The remaining notes are on the crystal's structure and ground state.", "In a wide-gap oxide of Ti, V, Nb, Ta, Mo or W, the gap in r²SCAN is typically 0 to 15% below the measured edge of absorption, by our tests."], "caution": "The crystal's structure or ground state is in some doubt; see the notes after the results.", "values": {"bulk_modulus_GPa": 140, "shear_modulus_GPa": 60.2, "young_modulus_GPa": 158, "poisson_ratio": 0.31, "elastically_stable": true, "elastic_constants_GPa": {"C11": 224, "C12": 112, "C13": 97.1, "C22": 239, "C23": 101, "C33": 200, "C44": 49.3, "C55": 61.2, "C66": 83.7, "C14": -4.8, "C15": 25.7, "C16": 9.1, "C24": 3.9, "C25": 8.4, "C26": -7.1, "C34": -5.8, "C35": 5.0, "C36": -1.1, "C45": 5.2, "C46": 8.2, "C56": -0.7}, "density_g_per_cm3": 4.79, "hydrostatic_bulk_modulus_GPa": 138, "bulk_modulus_bounds_GPa": [138, 142], "shear_modulus_bounds_GPa": [58.0, 62.4], "universal_anisotropy_index": 0.41, "bulk_over_shear_modulus": 2.33, "young_moduli_along_x_y_z_GPa": [146, 163, 142], "linear_compressibilities_along_x_y_z_per_TPa": [2.48, 1.83, 2.93], "longitudinal_sound_speed_km_per_s": 6.79, "transverse_sound_speed_km_per_s": 3.55, "mean_sound_speed_km_per_s": 3.97, "debye_temperature_K": 507, "minimum_lattice_thermal_conductivity_W_per_m_K": 1.4}, "structure": {"cell": {"a": 6.171, "b": 6.386, "c": 12.791, "alpha": 99.35, "beta": 102.93, "gamma": 96.06}, "sites": [["Y", "2i", 0.1067, 0.1364, 0.4063], ["Y", "2i", 0.2251, 0.3956, 0.688], ["Y", "2i", 0.209, 0.402, 0.1808], ["Y", "2i", 0.3724, 0.709, 0.9569], ["Ti", "2i", 0.0625, 0.1518, 0.8946], ["Ti", "2i", 0.3286, 0.646, 0.443], ["Ti", "2i", 0.4981, 0.9738, 0.7155], ["O", "2i", 0.0242, 0.7765, 0.98], ["O", "2i", 0.0941, 0.4077, 0.8447], ["O", "2i", 0.0914, 0.432, 0.3403], ["O", "2i", 0.0922, 0.8064, 0.4581], ["O", "2i", 0.1742, 0.0315, 0.2148], ["O", "2i", 0.2166, 0.0507, 0.6998], ["O", "2i", 0.4136, 0.5376, 0.0901], ["O", "2i", 0.33, 0.4321, 0.5331], ["O", "2i", 0.3303, 0.0649, 0.9311], ["O", "2i", 0.4083, 0.7129, 0.3139], ["O", "2i", 0.4375, 0.7224, 0.7702], ["O", "2i", 0.4847, 0.1384, 0.419]], "relaxed_in": "r²SCAN", "starting_structure": "a guess, made by putting other elements into a known structure and scaling its cell"}, "ground_state": {"method": "r²SCAN", "program": "dft", "energy_above_hull_meV_per_atom": 57, "magnetic_order": "none"}, "notes_on_the_results": {"notes": ["The remaining notes are on the crystal's structure and ground state.", "The crystal's relaxation moved far from the starting structure."]}, "run_times": {"this_property": ["r²SCAN relaxation in a fixed cell for the elastic constants, 13 runs (38 atoms, 40 k-points): from 29 s (4 steps) to 68 s (7 steps) on 16 vCPUs (AMD EPYC), summing to 11 min."]}}